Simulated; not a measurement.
{"property": "nucleation of a metal on a surface: a small cluster, flat against heaped", "metal": "Ru", "atoms": 2, "substrate": "monolayer MoSe₂", "series": ["Ru clusters on monolayer MoSe₂, by the number of atoms", "Clusters of 2 atoms on monolayer MoSe₂, by the metal", "Clusters of 2 Ru atoms, by the substrate"], "slab": "It's one free-standing layer. Its cell has 48 atoms.", "method": "Plane-wave PAW DFT, with a dipole correction, a 2×2 k-mesh and 0.03 eV of Gaussian smearing, from which the energies are extrapolated to none. r²SCAN+rVV10 (cutoff 450 eV) chose the structures. PBEsol (420 eV) and rev-vdW-DF2 (420 eV) relaxed those again wherever they give a value, with no wider search. Each of these has its own lattice constant. HSE06+D3(BJ) (420 eV) gives single points on r²SCAN+rVV10's structures. In the DFT code each final energy had a search for lower electronic states with collinear spins, which doesn't try every magnetic order. There is no spin–orbit, zero-point or thermal term, and no vibrations were calculated. The free atom is in each method's lowest state, which needn't be the real atom's.", "search": "The learned potentials PET-MAD-S v1.6.0 and PET-OMat-S v1.0.0 (with D3) and a third one relaxed 350 random, grown and altered starts, and any that split or came within 4.3 Å of its periodic image was dropped. r²SCAN+rVV10 at 450 eV on a 1×1 k-mesh shifted off Γ began to relax 16 of their low structures, and went on with 7, of which 4 had the full settings. A potential also chose some of the relaxations' steps, but every structure here ends on DFT's own forces (at most 0.06 eV/Å, or 0.08 in the other relaxed methods).", "definitions": "A cluster is heaped if an atom sits on top of others, or stands over 1.2 Å above one and clearly further from the slab, so an upright one counts. Any other is called flat, and can be tilted, puckered or even three-dimensional. Either may be a saddle. One under which a bond of the slab has parted counts apart, as reacted. Reactions, alloying and defects weren't searched for. But for their difference, the energies are of the lower of flat and heaped, and a positive binding is a gain.", "known_errors": "This method missed our own marks against measurements. In r²SCAN+rVV10, dimers' binding on metals had a median error of 47% (0.09 eV; always guessing the measured median gives 34%), too strong in 6 of 14, with the right sign in 10 of 11 changes over 0.1 eV. Lone atoms' binding, nearly all on metals, had a median error of 26% (0.53 eV; always guessing the measured median gives 15%), too strong in 21 of 26, with the right sign in 48 of 62 changes over 0.1 eV. Whether the flat cluster of six is the lower gave the observed wetting in 50 of 59 pairs, and wrongly said 'wets' in 9 and 'does not wet' in 0, while guessing that metals alone are wetted gets 50. No nitride, silica or passivated face was among these. A search of twice the effort from another seed, on 25 random pairs of this sort, ended over 0.1 eV lower for 8 of 129 structures and as much higher for 1 (by at most 1.2 eV, or 11% of that one's binding against free atoms). It found 6 forms that the first hadn't, and missed 3. With a denser mesh (and a metal one layer thicker) or a wider sheet, the binding per atom of 12 clusters of four against free atoms moved by at most 0.09 eV (2%). Heaped less flat moved by at most 0.11 eV (10% of its mean size), but for one case whose new search missed the lowest heap, by 2.0 eV.", "doubts": ["Some of these results are doubtful; see the notes after them."], "note": "Its flat form's atoms differ in height by 0.9 Å, so that form isn't a level layer.", "energies_eV": {"heaped less flat, for the whole cluster (positive if flat is lower)": {"r²SCAN+rVV10": 0.49, "HSE06+D3(BJ)": 0.58}, "binding per atom, against lone adatoms": {"r²SCAN+rVV10": 0.27, "PBEsol": 0.22, "rev-vdW-DF2": 0.3, "HSE06+D3(BJ)": 0.17}, "binding of the last atom, against a lone adatom": {"r²SCAN+rVV10": 0.54, "PBEsol": 0.44, "rev-vdW-DF2": 0.6, "HSE06+D3(BJ)": 0.33}, "energy per atom over the bulk metal": {"r²SCAN+rVV10": 3.95, "PBEsol": 4.21, "rev-vdW-DF2": 4.06}, "binding per atom, against free atoms": {"r²SCAN+rVV10": 2.73, "PBEsol": 3.56, "rev-vdW-DF2": 3.1, "HSE06+D3(BJ)": 2.55}}, "agreement_on_the_sign": {"heaped less flat, for the whole cluster (positive if flat is lower)": "all 2 methods agree", "binding per atom, against lone adatoms": "all 4 methods agree"}, "changes_of_form": ["In PBEsol the heaped cluster became flat.", "In rev-vdW-DF2 the heaped cluster became flat."], "reacted_over_the_lowest_intact_in_r²SCAN+rVV10_eV": -2.03, "structures_in_r²SCAN+rVV10": {"surface_cell_ang": [[13.22, 0.0], [6.61, 11.44]], "flat": {"shape": "a line", "raised_atoms": 0, "distances_between_neighbours_ang": [2.32], "each_atom's_nearest_in_the_slab_ang": ["Se 2.59", "Se 2.33, Se 2.33, Se 2.50"], "heights_over_the_clean_slab's_highest_atom_but_H_ang": [2.21, 1.27], "largest_move_of_a_slab_atom_but_H_ang": 0.23, "bader_charge_e": 0.39, "atoms'_Hirshfeld_moments_muB": [2.8, 0.7], "moment_of_the_cell_muB": 4.0, "highest_filled_and_lowest_empty_level_on_the_mesh_from_the_vacuum_eV": [-4.49, -3.86], "binding_within_the_cluster_lifted_off_and_frozen_eV": 2.76, "binding_of_that_frozen_cluster_to_the_slab_eV": 2.69, "distance_to_its_periodic_image_ang": 11.5, "atoms_from_its_middle_ang": ["Ru 0.00 1.06 0.47", "Ru 0.00 -1.06 -0.47"], "nearest_slab_atoms_ang": ["Se 1.85 -0.30 -1.65", "Se -1.85 -0.30 -1.65", "Se 0.00 -3.26 -1.67", "Se 0.00 2.46 -1.71", "Mo 0.00 -1.24 -3.31"]}, "heaped": {"shape": "a line", "raised_atoms": 1, "distances_between_neighbours_ang": [2.28], "each_atom's_nearest_in_the_slab_ang": ["Se 3.78", "Se 2.40, Se 2.40, Se 2.46"], "heights_over_the_clean_slab's_highest_atom_but_H_ang": [3.42, 1.4], "largest_move_of_a_slab_atom_but_H_ang": 0.14, "bader_charge_e": 0.26, "atoms'_Hirshfeld_moments_muB": [3.4, 1.5], "moment_of_the_cell_muB": 6.0, "highest_filled_and_lowest_empty_level_on_the_mesh_from_the_vacuum_eV": [-4.46, -4.07], "binding_within_the_cluster_lifted_off_and_frozen_eV": 2.81, "binding_of_that_frozen_cluster_to_the_slab_eV": 2.16, "distance_to_its_periodic_image_ang": 12.5, "atoms_from_its_middle_ang": ["Ru 0.45 -0.26 1.01", "Ru -0.45 0.26 -1.01"], "nearest_slab_atoms_ang": ["Se 1.26 1.27 -2.35", "Se -0.48 -1.72 -2.35", "Se -2.25 1.30 -2.35", "Mo -0.50 0.29 -4.00"]}, "reacted": {"shape": "a line", "distances_between_neighbours_ang": [2.38], "each_atom's_nearest_in_the_slab_ang": ["Se 2.47, Mo 2.61, Mo 2.61, Se 2.77, Se 2.78", "Se 2.34, Se 2.44, Se 2.44"], "heights_over_the_clean_slab's_highest_atom_but_H_ang": [0.14, 1.21], "slab_bonds_parted": {"Mo–Se": 3}, "largest_move_of_a_slab_atom_but_H_ang": 2.62, "bader_charge_e": 0.41, "atoms'_Hirshfeld_moments_muB": [1.5, 1.4], "moment_of_the_cell_muB": 4.0, "highest_filled_and_lowest_empty_level_on_the_mesh_from_the_vacuum_eV": [-5.08, -4.66], "distance_to_its_periodic_image_ang": 11.5, "atoms_from_its_middle_ang": ["Ru -0.92 0.53 -0.53", "Ru 0.92 -0.53 0.53"], "nearest_slab_atoms_ang": ["Se -0.71 0.41 1.93", "Se 2.88 0.30 -0.66", "Se 1.18 -2.65 -0.66", "Mo -0.43 2.20 -2.48", "Mo -2.12 -0.73 -2.48", "Se -2.05 3.06 -0.73", "Se -3.68 0.24 -0.73", "Mo 1.10 -0.64 -2.29", "Se 1.19 3.10 -0.76", "Se -2.09 -2.59 -0.76"]}}, "states_in_HSE06+D3(BJ)": {"flat": {"moment_of_the_cell_muB": 4.0, "highest_filled_and_lowest_empty_level_on_the_mesh_from_the_vacuum_eV": [-4.62, -3.53]}, "heaped": {"moment_of_the_cell_muB": 6.0, "highest_filled_and_lowest_empty_level_on_the_mesh_from_the_vacuum_eV": [-4.59, -3.65]}, "clean slab": {"band_edges_from_the_vacuum_on_a_3x3_mesh_through_Gamma_eV": [-5.72, -3.81]}, "D3's_part_of_heaped_less_flat_which_can_jump_with_coordination_eV": 0.25}, "lone_adatom": {"binding_against_the_free_atom_eV": {"r²SCAN+rVV10": 2.46, "PBEsol": 3.34, "rev-vdW-DF2": 2.8, "HSE06+D3(BJ)": 2.38}, "in_r²SCAN+rVV10": {"each_atom's_nearest_in_the_slab_ang": ["Se 2.35, Se 2.35, Se 2.35"], "heights_over_the_clean_slab's_highest_atom_but_H_ang": [1.21], "largest_move_of_a_slab_atom_but_H_ang": 0.2, "bader_charge_e": 0.23, "atoms'_Hirshfeld_moments_muB": [1.4], "moment_of_the_cell_muB": 2.0, "highest_filled_and_lowest_empty_level_on_the_mesh_from_the_vacuum_eV": [-4.85, -4.07]}}, "free_atom's_unpaired_electrons": {"r²SCAN+rVV10": 4.0, "PBEsol": 4.0, "rev-vdW-DF2": 4.0, "HSE06+D3(BJ)": 4.0}, "bulk_metal_cohesive_energy_eV": {"r²SCAN+rVV10": 6.67, "PBEsol": 7.77, "rev-vdW-DF2": 7.16}, "clean_slab_in_r²SCAN+rVV10": {"band_edges_from_the_vacuum_on_a_3x3_mesh_through_Gamma_eV": [-5.58, -4.01]}, "notes_on_the_results": {"doubts": ["With 2 Ru a reacted structure lies lower in r²SCAN+rVV10, so the intact ones that the energies use are only metastable."]}, "run_times": ["relaxations with a learned potential, and not DFT, 6 runs (49 to 50 atoms): 1 to 10 s each on one shared H100.", "search for a cluster's structures on the learned potential PET-MAD-S v1.6.0, 2 runs (49 to 50 atoms): 97 to 175 s each on 8 vCPUs (AMD EPYC).", "search for a cluster's structures on the learned potential PET-OMat-S v1.0.0, 2 runs (49 to 50 atoms): 87 to 283 s each on 8 vCPUs (AMD EPYC).", "r²SCAN+rVV10 points of a first look at a cluster, in the DFT code, 10 runs (49 to 50 atoms): 226 to 579 s each on 8 vCPUs (AMD EPYC, AMD EPYC 9755, Intel Xeon).", "r²SCAN+rVV10 points of a first look at a cluster (first steps chosen on PET-MAD-S v1.6.0, corrected to them), in the DFT code, 5 runs (49 to 50 atoms): 240 to 1,924 s each on 8 vCPUs (AMD EPYC, AMD EPYC 9755, Intel Xeon).", "r²SCAN+rVV10 points of a first look at a cluster (first steps chosen on PET-OMat-S v1.0.0, corrected to them), in the DFT code, 6 runs (49 to 50 atoms): 321 to 1,266 s each on 8 vCPUs (AMD EPYC 9755, Intel Xeon).", "r²SCAN+rVV10 points that relax a cluster, in the DFT code, 5 runs (49 to 50 atoms): 71 to 463 s each on 8 vCPUs (AMD EPYC, AMD EPYC 9755).", "r²SCAN+rVV10 points that relax a cluster (first steps chosen on PET-MAD-S v1.6.0, corrected to them), in the DFT code (50 atoms): 197 s on 8 vCPUs (AMD EPYC 9755).", "r²SCAN+rVV10 points that relax a cluster (first steps chosen on PET-OMat-S v1.0.0, corrected to them), in the DFT code (50 atoms): 60 s on 8 vCPUs (AMD EPYC 9755).", "r²SCAN+rVV10 points that relax a cluster, with the search for lower states, in the DFT code, 2 runs (50 atoms): 581 to 958 s each on 16 vCPUs (AMD EPYC, Intel Xeon).", "r²SCAN+rVV10 points that relax a cluster, with the search for lower states (first steps chosen on PET-MAD-S v1.6.0, corrected to them), in the DFT code, 2 runs (49 to 50 atoms): 380 to 1,038 s each on 16 vCPUs (Intel Xeon).", "r²SCAN+rVV10 points that relax a cluster, with the search for lower states (first steps chosen on PET-OMat-S v1.0.0, corrected to them), in the DFT code (50 atoms): 2,079 s on 16 vCPUs (Intel Xeon).", "PBEsol points that relax a cluster, with the search for lower states, in the DFT code (50 atoms): 329 s on 16 vCPUs (Intel Xeon).", "rev-vdW-DF2 points that relax a cluster, with the search for lower states, in the DFT code (50 atoms): 213 s on 16 vCPUs (AMD EPYC).", "HSE06+D3(BJ) single point of a cluster on its slab, with the search for lower states, in the DFT code, 3 runs (49 to 50 atoms): 68 to 101 s each on one H100.", "r²SCAN+rVV10 single points of a cluster lifted off its slab, with the search for lower states, in the DFT code, 2 runs (2 atoms): 111 to 212 s each on 8 vCPUs (AMD EPYC, Intel Xeon).", "PBEsol points that relax a cluster, with the search for lower states (first steps chosen on PET-MAD-S v1.6.0, corrected to them), in the DFT code, 2 runs (49 to 50 atoms): 236 to 495 s each on 16 vCPUs (AMD EPYC 9755, Intel Xeon).", "rev-vdW-DF2 points that relax a cluster, with the search for lower states (first steps chosen on PET-MAD-S v1.6.0, corrected to them), in the DFT code, 2 runs (49 to 50 atoms): 199 to 759 s each on 16 vCPUs (AMD EPYC, Intel Xeon).", "r²SCAN+rVV10 scan of a sheet's lattice constant in the DFT code (3 atoms): 17 s on 8 vCPUs (AMD EPYC).", "r²SCAN+rVV10 relaxation of a clean slab (48 atoms): 261 s on 16 vCPUs (AMD EPYC).", "test of whether clusters break a slab's bonds, on the learned potential PET-MAD-S v1.6.0 (52 atoms): 63 s on 4 vCPUs (Intel Xeon).", "test of whether clusters break a slab's bonds, on the learned potential PET-OMat-S v1.0.0 (52 atoms): 95 s on 4 vCPUs (Intel Xeon).", "drawing of a cluster's random starts, 14 runs (49 to 54 atoms): 2 to 5 s each on 4 vCPUs (AMD EPYC, Intel Xeon).", "PBEsol scan of a sheet's lattice constant in the DFT code (3 atoms): 14 s on 8 vCPUs (AMD EPYC).", "PBEsol relaxation of a clean slab, 2 runs (48 atoms): 10 to 59 s each on 16 vCPUs (AMD EPYC).", "rev-vdW-DF2 scan of a sheet's lattice constant in the DFT code (3 atoms): 22 s on 8 vCPUs (AMD EPYC).", "rev-vdW-DF2 relaxation of a clean slab, 2 runs (48 atoms): 15 to 73 s each on 16 vCPUs (AMD EPYC).", "r²SCAN+rVV10 single point of a clean slab, with the search for lower states, in the DFT code (48 atoms): 196 s on 16 vCPUs (AMD EPYC).", "r²SCAN+rVV10 states of a free atom in the DFT code (1 atoms): 40 s on 8 vCPUs (AMD EPYC).", "r²SCAN+rVV10 relaxation of a bulk metal in the DFT code (2 atoms): 12 s on 8 vCPUs (AMD EPYC).", "r²SCAN+rVV10 single point of a clean slab, for its band edges, in the DFT code (48 atoms): 8 s on one H100.", "PBEsol single point of a clean slab, with the search for lower states, in the DFT code (48 atoms): 48 s on 16 vCPUs (AMD EPYC).", "PBEsol states of a free atom in the DFT code (1 atoms): 14 s on 8 vCPUs (AMD EPYC).", "PBEsol relaxation of a bulk metal in the DFT code (2 atoms): 8 s on 8 vCPUs (AMD EPYC).", "rev-vdW-DF2 single point of a clean slab, with the search for lower states, in the DFT code (48 atoms): 58 s on 16 vCPUs (AMD EPYC).", "rev-vdW-DF2 states of a free atom in the DFT code (1 atoms): 24 s on 8 vCPUs (AMD EPYC).", "rev-vdW-DF2 relaxation of a bulk metal in the DFT code (2 atoms): 9 s on 8 vCPUs (AMD EPYC).", "HSE06+D3(BJ) single point of a clean slab, with the search for lower states, in the DFT code (48 atoms): 37 s on one H200.", "HSE06+D3(BJ) states of a free atom in the DFT code (1 atoms): 29 s on 8 vCPUs (AMD EPYC).", "HSE06+D3(BJ) single point of a clean slab, for its band edges, in the DFT code (48 atoms): 8 s on one H200."]}